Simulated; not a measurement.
{"formula": "Ba2WMoO8", "space_group": "I-4", "property": "effective masses", "method": {"name": "r²SCAN without spin–orbit coupling or phonons, as the bare bands' conductivity masses, averaged over each edge's carriers at 300 K", "program": "The DFT code and BoltzTraP2 26.3.1"}, "notes": ["A carrier's mass is the harmonic mean over directions.", "The distance to the next band is the least at one k-point, among the states within 0.1 eV of the edge.", "Spin–orbit coupling on its heavy atoms can change the masses markedly.", "Coordinates of k are in the reciprocal axes of the conventional cell.", "The remaining notes are on the crystal's structure and ground state.", "In a wide-gap oxide of Ti, V, Nb, Ta, Mo or W, the gap in r²SCAN is typically 0 to 15% below the measured edge of absorption, by our tests."], "caution": "Some of these results are doubtful; see the notes after them.", "structure": {"cell": {"a": 5.63, "c": 12.722}, "sites": [["Ba", "2a", 0, 0, 0], ["Ba", "2c", 0, 0.5, 0.25], ["W", "2b", 0, 0, 0.5], ["Mo", "2d", 0, 0.5, 0.75], ["O", "8g", 0.1229, 0.2697, 0.8279], ["O", "8g", 0.1229, 0.7676, 0.4218]], "relaxed_in": "r²SCAN", "starting_structure": "a guess, made by putting other elements into another crystal's structure, and relaxing or resizing it with learned potentials"}, "values": {"electron_mass_mₑ": 4.6, "electron_masses_by_direction_mₑ": {"in the ab plane": 3.5, "along c": 11}, "electron_density_of_states_mass_mₑ": 5.7, "effective_density_of_conduction_states_at_300_K_per_cm3": 3.4e+20, "conduction_bottom_at": "zone-boundary point k = (0, 0, 1)", "distance_to_the_next_conduction_band_eV": 0.0, "hole_mass_mₑ": 4.5, "hole_masses_by_direction_mₑ": {"in the ab plane": 3.6, "along c": 9.3}, "hole_density_of_states_mass_mₑ": 9.3, "effective_density_of_valence_states_at_300_K_per_cm3": 7.1e+20, "valence_top_at": "Γ", "distance_to_the_next_valence_band_eV": 0.0}, "ground_state": {"method": "r²SCAN", "program": "dft", "energy_above_hull_meV_per_atom": 0, "magnetic_order": "none"}, "notes_on_the_results": {"notes": ["Two bands meet at the valence top, to within 5 meV."], "on_the_method": {"known_error": "We have no test on bands as narrow as its electrons' and holes', whose masses depend strongly on the functional, and whose real carriers often hop as small polarons."}}, "run_times": {"this_property": ["r²SCAN single point with band energies (12 atoms, 4×4×4 k-mesh, bands at 44 k-points): 13 s on 4 vCPUs (AMD EPYC).", "r²SCAN single point with band energies, 4 runs (12 atoms, 4×4×4 k-mesh): from 13 s (bands at 261 k-points) to 20 s (bands at 320 k-points) on 16 vCPUs (AMD EPYC), summing to 70 s.", "BoltzTraP2, band interpolation and Boltzmann transport (12 atoms, 8 bands, 551 irreducible k-points): 6 s on 4 vCPUs (AMD EPYC).", "Together these used 20 vCPU-minutes."]}}